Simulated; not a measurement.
{"material": "Pm-3m NdCd(100) on Fd-3m ZnRh₂O₄(100)", "family": "metals on semiconductors and insulators", "design": {"substrate": "ZnRh2O4", "film": "NdCd", "fit": 1}, "method": "One abrupt interface between two stoichiometric slabs in vacuum, at 0 K, with the film strained to the substrate. Indices are on the axes of each space group's standard setting. Each crystal was relaxed beforehand in r²SCAN+rVV10 in VASP. The learned potential PET-MAD ranked its faces and endings, and with D3 chose the arrangement, and but for magnetic metals and some other magnets set the film's thinning and inner displacements and each slab's far face, which DFT holds as they are. r²SCAN+rVV10 in our DFT code (PAW, 480 eV, dipole correction) relaxed up to 6 Å on each side of the interface, and the same atoms of each slab alone, for up to three pairs of endings. The values are those of the pair with the highest work of separation less the cost of its two cuts, which is the potential's less what the bare slabs gain in DFT. Band edges are those of the unstrained bulk crystals in HSE06, plus any spin–orbit shift from r²SCAN in VASP, lined up by the atoms' potentials in each slab's middle, and followed to the interface along any field there.", "check_against_measurements": {"summary": "The barriers were compared with published measurements on 249 pairs, whatever face was measured and with a pair's two barriers related by its measured gap, and were 0.45 eV off for electrons and 0.53 for holes (root mean square), with the largest misses on wide gaps. Their differences between two substrates under one metal beat predicting none, though for electrons only narrowly without the gaps of over 5 eV, but those between two metals on one substrate didn't: they were 0.44 eV off against 0.38, though 70% of those measured at 0.2 eV or more had the right sign. The works were compared with those of 62 pairs, mostly from liquid drops on ceramics or glass and then raised by 28% (the median by which the solid metals' calculated surface energies exceed their liquids' measured surface tensions), and were 0.76 J/m² too high on average, most of all on nitrides, SiC and diamond, and their differences were worse than predicting none (1.04 against 0.54 J/m²). The dipole is unchecked. Where two metals' barriers were calculated to differ by 0.65 eV or more, the measured difference was typically a third of that, so a ranking of metals is the calculation's, and may not hold in real contacts. The 25 electron barriers that were calculated at 0.6 eV or less, with 1.5 eV or more for holes, were 0.5 eV too low on average. About a fifth of the library was added after this comparison: most of its magnets, ordered alloys and semimetals, every crystal of over 24 atoms, and those with Pr, Nd or a noble gas. Eleven electron barriers with those metals, seven of them Cr's, were then 0.77 eV off, or 0.43 without Cr on BN, which was 2.2 eV too low. Three more were stopped unfinished.", "properties": {"electron barrier": {"bar": "missed, with an error in a change of substrate of 0.63 eV, against a bar of 0.40 and 1.31 for predicting no change", "least_change_taken_as_resolved": "0.65 eV"}, "hole barrier": {"bar": "missed, with an error in a change of substrate of 0.80 eV, against a bar of 0.40 and 1.71 for predicting no change", "least_change_taken_as_resolved": "0.8 eV"}}, "failed": {"a barrier's change between two metals on one substrate": "an error of 0.44 eV, against a bar of 0.40 and 0.38 for predicting no change", "work of separation": "an error in a change of 1.04 J/m², against a bar of 0.45 and 0.54 for predicting no change"}}, "known_limit": "Against measurements of liquid metals on crystals with a gap, this method's works of separation did worse than predicting no change. They are those of ideal, clean faces, and can be many times the measured ones, above all on diamond, SiC and nitrides. Our DFT code often warns that a k-mesh, which is shifted off Γ, lacks the crystal's symmetry. For 107 bulk crystals with that warning, the HSE06 gaps were within 0.1 eV of VASP's. Its effect on the slabs is untested.", "warnings": ["The 4f electrons of Nd are held in the core, as for a trivalent atom, by pslibrary's PAW files with an added f projector that was set by agreement with VASP.", "Nothing tests how far the two crystals would react in time, or whether this interface could be grown. Other faces, endings or oxygen contents can give very different values."], "caution": "Some of these results are doubtful; see the notes after them.", "substrate": {"formula": "ZnRh2O4", "space_group": "Fd-3m", "lattice_lengths_A": [8.506, 8.506, 8.506], "face": "(100)", "cells_in_the_ending": 1, "outer_planes_before_relaxing": "RhO₂, Zn at 1.1 Å, Rh₂O₄ at 2.2 Å (the cut goes through a plane of Rh₂O₄, and leaves it partly filled, with RhO₂)", "on_the_relaxed_bare_face": "each element's outermost atom lies at a depth of 0.0 Å for O, 0.3 Å for Rh and 1.4 Å for Zn", "hse06_gap_eV": 2.93, "r2scan_rvv10_gap_without_spin_orbit_coupling_eV": 1.38, "spin_orbit_coupling_included": true, "bare_ionisation_energy_eV": 6.65, "bare_electron_affinity_eV": 3.72}, "film": {"formula": "NdCd", "space_group": "Pm-3m", "lattice_lengths_A": [3.823, 3.823, 3.823], "face": "(100)", "cells_in_the_ending": 1, "outer_planes_before_relaxing": "Nd, Cd at 1.9 Å", "on_the_relaxed_bare_face": "each element's outermost atom lies at a depth of 0.0 Å for Nd and 1.8 Å for Cd", "note": "The lattice lengths are the unstrained crystal's, and the bare levels the strained film's.", "bare_work_function_eV": 2.91}, "fit": "5 cells of NdCd(100) on 2 of ZnRh₂O₄(100), with [02-1] along [001], in 72.3 Å² and 194 atoms; the film is strained by −0.5% and −0.5% in the plane and +1.0% along its normal", "values": {"electron_barrier_eV": 1.09, "hole_barrier_eV": 1.84, "work_of_separation_J_per_m2": 5.52, "shortest_distance_across_A": 2.23, "interface_dipole_eV": -1.9}, "standard_errors": {}, "definitions": {"electron_barrier_eV": "The substrate's conduction edge less the Fermi level.", "hole_barrier_eV": "The Fermi level less the substrate's valence edge.", "work_of_separation_J_per_m2": "The energy to part the interface into two relaxed slabs, with the film still strained.", "shortest_distance_across_A": "The shortest distance between an atom of the substrate and one of the film.", "interface_dipole_eV": "How far joining raises the film's levels against the substrate's, from where a common vacuum level puts them."}, "search": ["the learned potential PET-MAD, with D3's dispersion, relaxed 32 placings of 2 pairs of endings, and has a work of separation of 5.79 J/m² for this one", "ZnRh₂O₄ ends, before relaxing and in one cell of its face, in RhO₂, Zn at 1.1 Å, Rh₂O₄ at 2.2 Å (the cut goes through a plane of Rh₂O₄, and leaves it partly filled, with RhO₂)", "NdCd ends, before relaxing and in one cell of its face, in Nd, Cd at 1.9 Å", "the potential has no spin, and was given La in place of Nd"], "other_endings": [], "bonding": "shortest distance across 2.23 Å (Nd–O, the film's atom first); contacts within 1.17 times their covalent radii and 0.7 Å of both atoms' shortest: Nd–O 19.4 per nm² at 2.23–2.78 Å, Nd–Rh 8.3 per nm² at 2.60–2.98 Å, Cd–Rh 4.1 per nm² at 2.72–2.84 Å, Nd–Zn 1.4 per nm² at 2.93 Å", "structure": {"cell_A": [[6.014, 6.014, 0.0], [-6.014, 6.014, 0.0], [0.0, 0.0, 53.76]], "symbols": "O Rh O Zn O O Rh Rh O O Zn O O Rh Rh O O Zn O O Rh Rh O O Zn O O Rh Rh O O Zn O O Rh Rh O O Zn O O Rh Rh O O Zn O O Rh Rh O O Zn O O Rh Rh O O Zn O O Rh Rh O O Zn O O Rh Rh O O Zn O Rh O O Rh O Zn O O Rh Rh O O Zn O O Rh Rh O O Zn O O Rh Rh O O Zn O O Rh Rh O O Zn O O Rh Rh O O Zn O O Rh Rh O O Zn O O Rh Rh O O Zn O O Rh Rh O O Zn O O Rh Rh O O Zn O O Rh Rh O O Zn O Rh O Cd Nd Cd Nd Cd Nd Cd Nd Cd Nd Cd Nd Cd Nd Cd Nd Cd Nd Cd Nd Cd Nd Cd Nd Cd Nd Cd Nd Cd Nd Cd Nd Cd Nd Cd Nd Cd Nd Cd Nd", "substrate_atoms": 154, "positions_from_the_learned_potential_A": [[1.67, 3.44, 7.45], [0.31, 4.63, 7.79], [-1.19, 5.68, 7.9], [2.68, 2.93, 8.9], [-0.01, 7.3, 9.82], [0.01, 10.57, 9.79], [-1.49, 5.96, 9.77], [-4.57, 5.94, 9.82], [2.99, 4.58, 9.92], [-3.03, 7.33, 9.86], [-0.02, 2.85, 10.91], [-4.37, 6.02, 11.88], [-1.63, 6.02, 11.87], [-3.01, 7.51, 11.93], [3.01, 4.51, 11.94], [-1.64, 9.02, 12.03], [1.62, 3.0, 12.02], [6.0, 6.01, 12.99], [3.01, 4.39, 13.98], [-3.01, 7.63, 13.98], [1.5, 3.01, 14.06], [-1.5, 9.02, 14.06], [0.0, 1.62, 14.14], [0.0, 4.39, 14.14], [-3.01, 6.01, 15.13], [-1.39, 9.02, 16.11], [1.39, 3.01, 16.11], [-0.0, 4.51, 16.19], [0.0, 1.5, 16.19], [-4.63, 6.01, 16.27], [-1.39, 6.01, 16.27], [3.01, 3.01, 17.25], [-0.0, 7.4, 18.23], [-0.0, 10.64, 18.23], [-1.5, 6.01, 18.32], [-4.51, 6.01, 18.32], [3.01, 4.63, 18.4], [-3.01, 7.4, 18.4], [0.0, 3.01, 19.38], [-4.39, 6.01, 20.36], [-1.62, 6.01, 20.36], [-3.01, 7.52, 20.44], [3.01, 4.51, 20.44], [-1.62, 9.02, 20.52], [1.62, 3.01, 20.52], [0.0, 0.0, 21.51], [3.01, 4.39, 22.49], [-3.01, 7.63, 22.49], [1.5, 3.01, 22.57], [-1.5, 9.02, 22.57], [0.0, 1.62, 22.65], [0.0, 4.39, 22.65], [-3.01, 6.01, 23.63], [-1.39, 9.02, 24.61], [1.39, 3.01, 24.61], [-0.0, 10.53, 24.69], [-0.0, 1.5, 24.69], [-4.63, 6.01, 24.78], [-1.39, 6.01, 24.78], [3.0, 3.02, 25.74], [-0.01, 7.36, 26.72], [-0.0, 10.71, 26.72], [-1.53, 6.0, 26.8], [-4.5, 6.04, 26.83], [3.02, 4.69, 26.69], [-3.01, 7.43, 26.96], [0.08, 2.91, 27.88], [-4.36, 6.01, 28.94], [-1.6, 5.97, 28.83], [-2.9, 7.55, 29.02], [3.09, 4.56, 29.12], [-1.47, 9.02, 29.01], [1.68, 3.05, 29.12], [-0.1, 11.09, 29.69], [-2.38, 7.47, 31.08], [-0.52, 10.23, 32.03], [-0.14, 4.79, 31.29], [1.67, 9.45, 7.45], [0.31, 10.64, 7.79], [4.83, 5.68, 7.9], [2.68, 8.94, 8.9], [-0.01, 1.28, 9.82], [0.01, 4.56, 9.79], [4.53, 5.96, 9.77], [1.45, 5.94, 9.82], [-3.02, 4.58, 9.92], [2.98, 7.33, 9.86], [-0.02, 8.86, 10.91], [1.64, 6.02, 11.88], [4.38, 6.02, 11.87], [3.0, 7.51, 11.93], [-3.01, 4.51, 11.94], [-1.64, 3.0, 12.03], [1.62, 9.02, 12.02], [-0.01, 6.01, 12.99], [-3.01, 4.39, 13.98], [3.01, 7.63, 13.98], [1.5, 9.02, 14.06], [-1.5, 3.01, 14.06], [0.0, 7.63, 14.14], [0.0, 10.41, 14.14], [3.01, 6.01, 15.13], [-1.39, 3.01, 16.11], [1.39, 9.02, 16.11], [0.0, 10.53, 16.19], [0.0, 7.52, 16.19], [1.39, 6.01, 16.27], [4.63, 6.01, 16.27], [-3.01, 3.01, 17.25], [-0.0, 1.39, 18.23], [-0.0, 4.63, 18.23], [4.51, 6.01, 18.32], [1.5, 6.01, 18.32], [-3.01, 4.63, 18.4], [3.01, 7.4, 18.4], [-0.0, 9.02, 19.38], [1.62, 6.01, 20.36], [4.39, 6.01, 20.36], [3.01, 7.52, 20.44], [-3.01, 4.51, 20.44], [-1.62, 3.01, 20.52], [1.62, 9.02, 20.52], [0.0, 6.01, 21.51], [-3.01, 4.39, 22.49], [3.01, 7.63, 22.49], [1.5, 9.02, 22.57], [-1.5, 3.01, 22.57], [0.0, 7.63, 22.65], [0.0, 10.41, 22.65], [3.01, 6.01, 23.63], [-1.39, 3.01, 24.61], [1.39, 9.02, 24.61], [-0.0, 4.51, 24.69], [0.0, 7.52, 24.69], [1.39, 6.01, 24.78], [4.63, 6.01, 24.78], [-3.0, 3.02, 25.74], [0.02, 1.39, 26.74], [0.0, 4.62, 26.77], [4.49, 6.05, 26.82], [1.52, 6.01, 26.81], [-3.04, 4.65, 26.83], [3.0, 7.42, 26.94], [-0.03, 9.03, 27.62], [1.62, 6.01, 28.9], [4.39, 6.13, 28.93], [2.94, 7.62, 28.98], [-3.0, 4.48, 29.0], [-1.59, 3.01, 29.03], [1.51, 9.06, 28.92], [0.0, 5.03, 29.41], [2.65, 8.01, 31.03], [-2.02, 3.62, 31.34], [0.8, 1.62, 31.84], [-0.18, 10.84, 46.31], [4.63, 7.23, 44.38], [-0.18, 10.85, 42.34], [4.63, 7.24, 40.29], [-0.18, 10.85, 38.36], [4.57, 7.4, 36.31], [-0.14, 11.03, 34.55], [4.61, 6.96, 31.66], [-2.58, 3.62, 46.31], [-3.79, 6.03, 44.38], [-2.58, 3.63, 42.34], [-3.79, 6.03, 40.29], [-2.59, 3.63, 38.36], [-3.52, 5.96, 36.2], [-3.18, 3.21, 33.9], [-3.85, 5.73, 31.58], [-1.38, 7.23, 46.31], [3.43, 3.62, 44.38], [-1.38, 7.24, 42.34], [3.43, 3.63, 40.29], [-1.38, 7.24, 38.36], [3.19, 3.72, 36.16], [-1.42, 8.12, 33.83], [2.33, 3.38, 31.43], [2.23, 6.03, 46.31], [1.02, 8.43, 44.38], [2.23, 6.03, 42.34], [1.02, 8.44, 40.29], [2.23, 6.03, 38.36], [0.84, 8.35, 36.24], [2.35, 6.21, 34.23], [0.14, 8.03, 30.66], [1.03, 2.42, 46.31], [-0.18, 4.82, 44.38], [1.03, 2.43, 42.34], [-0.18, 4.83, 40.29], [1.02, 2.43, 38.36], [-0.03, 4.73, 36.44], [0.98, 2.07, 34.28], [-0.57, 4.95, 33.44]], "relaxed_positions_A": [[1.67, 3.44, 7.45], [0.31, 4.63, 7.79], [-1.19, 5.68, 7.9], [2.68, 2.93, 8.9], [-0.01, 7.3, 9.82], [0.01, 10.57, 9.79], [-1.49, 5.96, 9.77], [-4.57, 5.94, 9.82], [2.99, 4.58, 9.92], [-3.03, 7.33, 9.86], [-0.02, 2.85, 10.91], [-4.37, 6.02, 11.88], [-1.63, 6.02, 11.87], [-3.01, 7.51, 11.93], [3.01, 4.51, 11.94], [-1.64, 9.02, 12.03], [1.62, 3.0, 12.02], [6.0, 6.01, 12.99], [3.01, 4.39, 13.98], [-3.01, 7.63, 13.98], [1.5, 3.01, 14.06], [-1.5, 9.02, 14.06], [0.0, 1.62, 14.14], [0.0, 4.39, 14.14], [-3.01, 6.01, 15.13], [-1.39, 9.02, 16.11], [1.39, 3.01, 16.11], [0.0, 4.51, 16.19], [0.0, 1.5, 16.19], [-4.63, 6.01, 16.27], [-1.39, 6.01, 16.27], [3.01, 3.01, 17.25], [0.0, 7.4, 18.23], [0.0, 10.64, 18.23], [-1.5, 6.01, 18.32], [-4.51, 6.01, 18.32], [3.01, 4.63, 18.4], [-3.01, 7.4, 18.4], [0.0, 3.01, 19.38], [-4.39, 6.01, 20.36], [-1.62, 6.01, 20.36], [-3.01, 7.52, 20.44], [3.01, 4.51, 20.44], [-1.62, 9.02, 20.52], [1.62, 3.01, 20.52], [0.0, 0.0, 21.51], [3.01, 4.39, 22.49], [-3.01, 7.63, 22.49], [1.5, 3.01, 22.57], [-1.5, 9.02, 22.57], [0.0, 1.62, 22.65], [0.0, 4.39, 22.65], [-3.01, 6.01, 23.63], [-1.39, 9.02, 24.61], [1.39, 3.01, 24.61], [0.0, 10.53, 24.69], [0.0, 1.5, 24.69], [-4.63, 6.01, 24.78], [-1.39, 6.01, 24.78], [3.0, 3.03, 25.76], [-0.01, 7.36, 26.72], [-0.01, 10.7, 26.72], [-1.53, 6.0, 26.8], [-4.51, 6.04, 26.84], [3.02, 4.66, 26.81], [-3.02, 7.42, 26.96], [0.04, 2.95, 27.89], [-4.41, 6.01, 28.95], [-1.62, 5.96, 28.83], [-2.9, 7.54, 29.02], [3.18, 4.52, 29.15], [-1.45, 8.96, 29.0], [1.68, 3.05, 29.07], [-0.13, 11.35, 29.75], [-2.48, 7.53, 31.08], [-1.27, 10.39, 31.75], [-0.18, 4.69, 31.31], [1.67, 9.45, 7.45], [0.31, 10.64, 7.79], [4.83, 5.68, 7.9], [2.68, 8.94, 8.9], [-0.01, 1.28, 9.82], [0.01, 4.56, 9.79], [4.53, 5.96, 9.77], [1.45, 5.94, 9.82], [-3.02, 4.58, 9.92], [2.98, 7.33, 9.86], [-0.02, 8.86, 10.91], [1.64, 6.02, 11.88], [4.38, 6.02, 11.87], [3.0, 7.51, 11.93], [-3.01, 4.51, 11.94], [-1.64, 3.0, 12.03], [1.62, 9.02, 12.02], [-0.01, 6.01, 12.99], [-3.01, 4.39, 13.98], [3.01, 7.63, 13.98], [1.5, 9.02, 14.06], [-1.5, 3.01, 14.06], [0.0, 7.63, 14.14], [0.0, 10.41, 14.14], [3.01, 6.01, 15.13], [-1.39, 3.01, 16.11], [1.39, 9.02, 16.11], [0.0, 10.53, 16.19], [0.0, 7.52, 16.19], [1.39, 6.01, 16.27], [4.63, 6.01, 16.27], [-3.01, 3.01, 17.25], [0.0, 1.39, 18.23], [0.0, 4.63, 18.23], [4.51, 6.01, 18.32], [1.5, 6.01, 18.32], [-3.01, 4.63, 18.4], [3.01, 7.4, 18.4], [0.0, 9.02, 19.38], [1.62, 6.01, 20.36], [4.39, 6.01, 20.36], [3.01, 7.52, 20.44], [-3.01, 4.51, 20.44], [-1.62, 3.01, 20.52], [1.62, 9.02, 20.52], [0.0, 6.01, 21.51], [-3.01, 4.39, 22.49], [3.01, 7.63, 22.49], [1.5, 9.02, 22.57], [-1.5, 3.01, 22.57], [0.0, 7.63, 22.65], [0.0, 10.41, 22.65], [3.01, 6.01, 23.63], [-1.39, 3.01, 24.61], [1.39, 9.02, 24.61], [0.0, 4.51, 24.69], [0.0, 7.52, 24.69], [1.39, 6.01, 24.78], [4.63, 6.01, 24.78], [-3.0, 3.01, 25.76], [0.0, 1.4, 26.74], [-0.0, 4.62, 26.77], [4.49, 6.04, 26.81], [1.53, 5.99, 26.82], [-3.04, 4.66, 26.85], [3.0, 7.41, 26.93], [-0.01, 9.03, 27.63], [1.67, 5.96, 28.89], [4.39, 6.13, 28.84], [2.96, 7.6, 29.0], [-3.02, 4.47, 29.01], [-1.62, 3.04, 29.01], [1.5, 9.05, 28.94], [0.01, 5.28, 29.51], [2.64, 7.98, 31.02], [-2.02, 3.59, 31.29], [0.63, 1.45, 31.86], [-0.03, 10.18, 46.04], [4.78, 6.57, 44.12], [-0.03, 10.19, 42.07], [4.77, 6.58, 40.03], [-0.04, 10.19, 38.1], [4.71, 6.64, 36.17], [0.07, 10.37, 34.12], [4.44, 6.93, 32.09], [-2.44, 2.96, 46.04], [-3.64, 5.37, 44.12], [-2.44, 2.97, 42.07], [-3.65, 5.37, 40.03], [-2.44, 2.97, 38.1], [-3.65, 5.42, 36.15], [-3.14, 3.16, 33.84], [-3.88, 5.77, 31.56], [-1.24, 6.57, 46.04], [3.57, 2.96, 44.12], [-1.23, 6.58, 42.07], [3.57, 2.97, 40.03], [-1.24, 6.58, 38.1], [3.58, 2.97, 36.26], [-1.85, 8.16, 33.42], [1.86, 3.31, 31.36], [2.37, 5.37, 46.04], [1.17, 7.77, 44.12], [2.37, 5.38, 42.07], [1.17, 7.78, 40.03], [2.37, 5.37, 38.1], [1.08, 7.69, 35.98], [2.47, 5.17, 34.2], [0.17, 8.3, 30.72], [1.17, 1.76, 46.04], [-0.03, 4.16, 44.12], [1.17, 1.77, 42.07], [-0.04, 4.17, 40.03], [1.17, 1.77, 38.1], [0.06, 4.09, 36.39], [1.08, 1.83, 34.28], [-0.76, 5.19, 33.41]], "largest_force_eV_per_A": 0.074}, "notes_on_the_results": {"warnings": ["The slab of ZnRh₂O₄ carries a field, by which its levels are put 0.25 eV lower at the interface than in its middle. The values are less sure for that.", "Alone, the slab of ZnRh₂O₄ has states deep in its gap, as a face that isn't fully reconstructed does. Its bare levels, the dipole and the work may therefore be far from a real surface's, and so may the line-up where the crystals hardly bond.", "The joined cell has rearranged, moving an atom of O in ZnRh₂O₄ by 3.2 Å and an atom of Nd in NdCd by 2.0 Å, and another search could end elsewhere.", "The crystals have begun to react or mix, and the values include that. These atoms have lost at least half of their shortest bonds to their own crystal, and are bonded to the other: 1 O of ZnRh₂O₄ (from Rh to Nd), 1 Rh of ZnRh₂O₄ (from O to Nd) and 1 O of ZnRh₂O₄ (from Zn to Nd).", "In the joined cell, through much of the slab of NdCd, some distances between neighbours have changed by about 0.6 Å beyond any strain, so it may no longer have the structure that is named."]}, "run_times": ["structure search with the learned potential PET-MAD and D3 (194 atoms): 452 s on 16 vCPUs (Intel Xeon).", "r²SCAN+rVV10 potentials and edges of a bulk crystal in our DFT code (14 atoms): 10 s on 16 vCPUs (AMD EPYC).", "HSE06 band edges of a bulk crystal in our DFT code (14 atoms): 31 s on 16 vCPUs (Intel Xeon).", "r²SCAN+rVV10 relaxation of a slab in our DFT code, 4 runs (40 to 194 atoms): 98 to 3,652 s each on 16 vCPUs (Intel Xeon).", "r²SCAN+rVV10 single point of a slab in our DFT code (194 atoms): 471 s on 60 vCPUs (Intel Xeon).", "r²SCAN+rVV10 single point of a slab in our DFT code, 2 runs (40 to 154 atoms): 72 to 182 s each on 16 vCPUs (AMD EPYC, Intel Xeon)."]}